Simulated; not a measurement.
{"material": "Fm-3m Rh(111) on I4/mmm Ba₂ZrS₄(001)", "family": "metals on semiconductors and insulators", "design": {"substrate": "Ba2ZrS4", "film": "Rh", "fit": 1}, "method": "One abrupt interface between two stoichiometric slabs in vacuum, at 0 K, with the film strained to the substrate. Indices are on the axes of each space group's standard setting. Each crystal was relaxed beforehand in r²SCAN+rVV10 in VASP. The learned potential PET-MAD ranked its faces and endings, and with D3 chose the arrangement, and but for magnetic metals and some other magnets set the film's thinning and inner displacements and each slab's far face, which DFT holds as they are. r²SCAN+rVV10 in our DFT code (PAW, 480 eV, dipole correction) relaxed up to 6 Å on each side of the interface, and the same atoms of each slab alone, for up to three pairs of endings. The values are those of the pair with the highest work of separation less the cost of its two cuts, which is the potential's less what the bare slabs gain in DFT. Band edges are those of the unstrained bulk crystals in HSE06, plus any spin–orbit shift from r²SCAN in VASP, lined up by the atoms' potentials in each slab's middle, and followed to the interface along any field there.", "check_against_measurements": {"summary": "The barriers were compared with published measurements on 249 pairs, whatever face was measured and with a pair's two barriers related by its measured gap, and were 0.45 eV off for electrons and 0.53 for holes (root mean square), with the largest misses on wide gaps. Their differences between two substrates under one metal beat predicting none, though for electrons only narrowly without the gaps of over 5 eV, but those between two metals on one substrate didn't: they were 0.44 eV off against 0.38, though 70% of those measured at 0.2 eV or more had the right sign. The works were compared with those of 62 pairs, mostly from liquid drops on ceramics or glass and then raised by 28% (the median by which the solid metals' calculated surface energies exceed their liquids' measured surface tensions), and were 0.76 J/m² too high on average, most of all on nitrides, SiC and diamond, and their differences were worse than predicting none (1.04 against 0.54 J/m²). The dipole is unchecked. Where two metals' barriers were calculated to differ by 0.65 eV or more, the measured difference was typically a third of that, so a ranking of metals is the calculation's, and may not hold in real contacts. The 25 electron barriers that were calculated at 0.6 eV or less, with 1.5 eV or more for holes, were 0.5 eV too low on average. About a fifth of the library was added after this comparison: most of its magnets, ordered alloys and semimetals, every crystal of over 24 atoms, and those with Pr, Nd or a noble gas. Eleven electron barriers with those metals, seven of them Cr's, were then 0.77 eV off, or 0.43 without Cr on BN, which was 2.2 eV too low. Three more were stopped unfinished.", "properties": {"electron barrier": {"bar": "missed, with an error in a change of substrate of 0.63 eV, against a bar of 0.40 and 1.31 for predicting no change", "least_change_taken_as_resolved": "0.65 eV"}, "hole barrier": {"bar": "missed, with an error in a change of substrate of 0.80 eV, against a bar of 0.40 and 1.71 for predicting no change", "least_change_taken_as_resolved": "0.8 eV"}}, "failed": {"a barrier's change between two metals on one substrate": "an error of 0.44 eV, against a bar of 0.40 and 0.38 for predicting no change", "work of separation": "an error in a change of 1.04 J/m², against a bar of 0.45 and 0.54 for predicting no change"}}, "known_limit": "Against measurements of liquid metals on crystals with a gap, this method's works of separation did worse than predicting no change. They are those of ideal, clean faces, and can be many times the measured ones, above all on diamond, SiC and nitrides. Our DFT code often warns that a k-mesh, which is shifted off Γ, lacks the crystal's symmetry. For 107 bulk crystals with that warning, the HSE06 gaps were within 0.1 eV of VASP's. Its effect on the slabs is untested.", "warnings": ["Nothing tests how far the two crystals would react in time, or whether this interface could be grown. Other faces, endings or oxygen contents can give very different values."], "caution": "Some of these results are doubtful; see the notes after them.", "substrate": {"formula": "Ba2ZrS4", "space_group": "I4/mmm", "lattice_lengths_A": [4.958, 4.958, 15.764], "face": "(001)", "cells_in_the_ending": 1, "outer_planes_before_relaxing": "S, Ba at 0.3 Å, ZrS₂ at 2.6 Å", "on_the_relaxed_bare_face": "each element's outermost atom lies at a depth of 0.0 Å for S, 0.4 Å for Ba and 2.5 Å for Zr", "hse06_gap_eV": 1.36, "r2scan_rvv10_gap_without_spin_orbit_coupling_eV": 0.9, "spin_orbit_coupling_included": true, "bare_ionisation_energy_eV": 4.93, "bare_electron_affinity_eV": 3.56}, "film": {"formula": "Rh", "space_group": "Fm-3m", "lattice_lengths_A": [3.795, 3.795, 3.795], "face": "(111)", "cells_in_the_ending": 1, "outer_planes_before_relaxing": "Rh, Rh at 2.2 Å", "note": "The lattice lengths are the unstrained crystal's, and the bare levels the strained film's.", "bare_work_function_eV": 5.16}, "fit": "15 cells of Rh(111) on 4 of Ba₂ZrS₄(001), with [31-4] along [010], in 98.3 Å² and 174 atoms; the film is strained by +4.5% and +0.6% in the plane and −1.2% along its normal", "values": {"electron_barrier_eV": -0.86, "hole_barrier_eV": 2.22, "work_of_separation_J_per_m2": 1.73, "shortest_distance_across_A": 2.27, "interface_dipole_eV": 2.45}, "standard_errors": {"electron_barrier_eV": 0.86, "hole_barrier_eV": 0.86, "interface_dipole_eV": 0.86}, "definitions": {"electron_barrier_eV": "The substrate's conduction edge less the Fermi level.", "hole_barrier_eV": "The Fermi level less the substrate's valence edge.", "work_of_separation_J_per_m2": "The energy to part the interface into two relaxed slabs, with the film still strained.", "shortest_distance_across_A": "The shortest distance between an atom of the substrate and one of the film.", "interface_dipole_eV": "How far joining raises the film's levels against the substrate's, from where a common vacuum level puts them.", "standard_errors": "Rough allowances for tied endings, a field in a slab, charge in r²SCAN's bands or a semimetal's gap on the k-mesh. They aren't statistical, and leave out the method's own error."}, "search": ["the learned potential PET-MAD, with D3's dispersion, relaxed 32 placings, and has a work of separation of 1.79 J/m² for this one", "Ba₂ZrS₄ ends, before relaxing and in one cell of its face, in S, Ba at 0.3 Å, ZrS₂ at 2.6 Å"], "other_endings": [], "bonding": "shortest distance across 2.27 Å (Rh–S, the film's atom first); contacts within 1.17 times their covalent radii and 0.7 Å of both atoms' shortest: Rh–S 10.2 per nm² at 2.27–2.40 Å, Rh–Ba 5.1 per nm² at 2.85–3.20 Å", "structure": {"cell_A": [[9.917, 0.0, 0.0], [0.0, 9.917, 0.0], [0.0, 0.0, 48.0]], "symbols": "S Ba Zr S S Ba S S Ba Zr S S Ba S S Ba Zr S S Ba S S Ba Zr S S Ba S S Ba Zr S S Ba S S Ba Zr S S Ba S S Ba Zr S S Ba S S Ba Zr S S Ba S S Ba Zr S S Ba S S Ba Zr S S Ba S S Ba Zr S S Ba S S Ba Zr S S Ba S Rh Rh Rh Rh Rh Rh Rh Rh Rh Rh Rh Rh Rh Rh Rh Rh Rh Rh Rh Rh Rh Rh Rh Rh Rh Rh Rh Rh Rh Rh Rh Rh Rh Rh Rh Rh Rh Rh Rh Rh Rh Rh Rh Rh Rh Rh Rh Rh Rh Rh Rh Rh Rh Rh Rh Rh Rh Rh Rh Rh Rh Rh Rh Rh Rh Rh Rh Rh Rh Rh Rh Rh Rh Rh Rh Rh Rh Rh Rh Rh Rh Rh Rh Rh Rh Rh Rh Rh Rh Rh", "substrate_atoms": 84, "positions_from_the_learned_potential_A": [[4.95, 4.95, 7.11], [2.49, 2.48, 7.54], [4.96, 4.96, 9.65], [2.48, 4.96, 9.68], [4.96, 2.48, 9.68], [2.48, 2.48, 11.92], [0.0, 0.0, 12.26], [2.48, 2.48, 14.99], [0.0, 0.0, 15.33], [2.48, 2.48, 17.56], [4.96, 2.48, 17.56], [2.48, 4.96, 17.56], [4.96, 4.96, 19.8], [2.48, 2.48, 20.14], [4.96, 4.96, 22.87], [2.48, 2.48, 23.21], [9.9, 0.03, 25.32], [2.47, 9.91, 25.62], [0.0, 2.48, 25.37], [2.38, 2.56, 27.55], [9.7, 0.45, 28.38], [4.95, 9.91, 7.11], [2.49, 7.44, 7.54], [4.96, 9.91, 9.65], [2.48, 9.91, 9.68], [4.96, 7.44, 9.68], [2.48, 7.44, 11.92], [0.0, 4.96, 12.26], [2.48, 7.44, 14.99], [0.0, 4.96, 15.33], [2.48, 7.44, 17.56], [4.96, 7.44, 17.56], [2.48, 9.92, 17.56], [4.96, 9.92, 19.8], [2.48, 7.44, 20.14], [4.96, 9.92, 22.87], [2.48, 7.44, 23.21], [0.01, 4.97, 25.42], [2.52, 4.94, 25.43], [0.02, 7.49, 25.44], [2.41, 7.32, 27.52], [0.02, 4.95, 27.91], [9.91, 4.95, 7.11], [7.44, 2.48, 7.54], [0.0, 4.96, 9.65], [7.44, 4.96, 9.68], [0.01, 2.48, 9.68], [7.44, 2.48, 11.92], [4.96, 0.0, 12.26], [7.44, 2.48, 14.99], [4.96, 0.0, 15.33], [7.44, 2.48, 17.56], [9.92, 2.48, 17.56], [7.44, 4.96, 17.56], [9.92, 4.96, 19.8], [7.44, 2.48, 20.14], [9.92, 4.96, 22.87], [7.44, 2.48, 23.21], [4.95, 9.89, 25.33], [7.42, 0.01, 25.57], [4.95, 2.45, 25.59], [7.5, 2.64, 27.52], [4.96, 9.39, 28.47], [9.91, 9.91, 7.11], [7.44, 7.44, 7.54], [0.0, 9.91, 9.65], [7.44, 9.91, 9.68], [0.01, 7.44, 9.68], [7.44, 7.44, 11.92], [4.96, 4.96, 12.26], [7.44, 7.44, 14.99], [4.96, 4.96, 15.33], [7.44, 7.44, 17.56], [9.92, 7.44, 17.56], [7.44, 9.92, 17.56], [9.92, 9.92, 19.8], [7.44, 7.44, 20.14], [9.92, 9.92, 22.87], [7.44, 7.44, 23.21], [4.98, 4.94, 25.32], [7.43, 4.97, 25.37], [4.96, 7.42, 25.51], [7.54, 7.34, 27.5], [5.13, 5.02, 28.35], [4.47, 7.77, 40.89], [5.58, 6.65, 38.79], [6.04, 8.19, 36.66], [4.51, 7.72, 34.46], [5.64, 6.64, 32.32], [6.09, 8.18, 30.18], [5.13, 5.13, 40.89], [6.25, 4.01, 38.79], [6.7, 5.54, 36.66], [5.17, 5.09, 34.48], [6.27, 3.98, 32.38], [6.73, 5.49, 30.16], [5.79, 2.48, 40.89], [6.91, 1.36, 38.79], [7.37, 2.9, 36.66], [5.83, 2.44, 34.48], [6.94, 1.28, 32.34], [7.4, 2.85, 30.34], [1.83, 8.43, 40.89], [2.94, 7.31, 38.79], [3.4, 8.85, 36.66], [1.86, 8.4, 34.5], [3.02, 7.29, 32.31], [3.44, 8.83, 30.18], [2.49, 5.79, 40.89], [3.6, 4.67, 38.79], [4.06, 6.2, 36.66], [2.53, 5.75, 34.48], [3.64, 4.64, 32.34], [4.08, 6.14, 30.17], [3.15, 3.14, 40.89], [4.26, 2.02, 38.79], [4.72, 3.56, 36.66], [3.19, 3.11, 34.48], [4.35, 2.03, 32.32], [4.74, 3.5, 30.15], [3.81, 0.5, 40.89], [4.92, 9.3, 38.79], [5.38, 0.91, 36.66], [3.85, 0.45, 34.5], [4.97, 9.28, 32.38], [5.46, 0.95, 30.14], [9.1, 9.09, 40.89], [0.3, 7.98, 38.79], [0.75, 9.51, 36.66], [9.14, 9.06, 34.48], [0.36, 7.95, 32.38], [0.84, 9.4, 30.18], [9.76, 6.45, 40.89], [0.96, 5.33, 38.79], [1.42, 6.86, 36.66], [9.8, 6.4, 34.5], [0.97, 5.28, 32.38], [1.45, 6.8, 30.32], [0.5, 3.8, 40.89], [1.62, 2.69, 38.79], [2.08, 4.22, 36.66], [0.55, 3.76, 34.49], [1.65, 2.64, 32.34], [2.11, 4.2, 30.27], [1.16, 1.16, 40.89], [2.28, 0.04, 38.79], [2.74, 1.57, 36.66], [1.2, 1.12, 34.48], [2.31, 9.88, 32.35], [2.81, 1.53, 30.31], [7.11, 7.11, 40.89], [8.23, 5.99, 38.79], [8.69, 7.52, 36.66], [7.15, 7.06, 34.48], [8.23, 5.91, 32.3], [8.76, 7.46, 30.3], [7.78, 4.46, 40.89], [8.89, 3.35, 38.79], [9.35, 4.88, 36.66], [7.82, 4.43, 34.48], [8.97, 3.32, 32.33], [9.39, 4.83, 30.14], [8.44, 1.82, 40.89], [9.55, 0.7, 38.79], [0.09, 2.24, 36.66], [8.48, 1.78, 34.48], [9.59, 0.66, 32.35], [0.13, 2.14, 30.17], [6.45, 9.75, 40.89], [7.57, 8.64, 38.79], [8.03, 0.25, 36.66], [6.5, 9.71, 34.48], [7.6, 8.6, 32.32], [8.1, 0.19, 30.15]], "relaxed_positions_A": [[4.95, 4.95, 7.11], [2.49, 2.48, 7.54], [4.96, 4.96, 9.65], [2.48, 4.96, 9.68], [4.96, 2.48, 9.68], [2.48, 2.48, 11.92], [0.0, 0.0, 12.26], [2.48, 2.48, 14.99], [0.0, 0.0, 15.33], [2.48, 2.48, 17.56], [4.96, 2.48, 17.56], [2.48, 4.96, 17.56], [4.96, 4.96, 19.8], [2.48, 2.48, 20.14], [4.96, 4.96, 22.87], [2.48, 2.48, 23.21], [9.9, 0.04, 25.3], [2.47, 9.93, 25.63], [0.0, 2.48, 25.35], [2.38, 2.57, 27.53], [9.68, 0.5, 28.47], [4.95, 9.91, 7.11], [2.49, 7.44, 7.54], [4.96, 9.91, 9.65], [2.48, 9.91, 9.68], [4.96, 7.44, 9.68], [2.48, 7.44, 11.92], [0.0, 4.96, 12.26], [2.48, 7.44, 14.99], [0.0, 4.96, 15.33], [2.48, 7.44, 17.56], [4.96, 7.44, 17.56], [2.48, 9.92, 17.56], [4.96, 9.92, 19.8], [2.48, 7.44, 20.14], [4.96, 9.92, 22.87], [2.48, 7.44, 23.21], [0.01, 4.97, 25.45], [2.52, 4.95, 25.42], [0.02, 7.49, 25.43], [2.42, 7.33, 27.52], [-0.0, 4.94, 27.92], [9.91, 4.95, 7.11], [7.44, 2.48, 7.54], [0.0, 4.96, 9.65], [7.44, 4.96, 9.68], [0.01, 2.48, 9.68], [7.44, 2.48, 11.92], [4.96, 0.0, 12.26], [7.44, 2.48, 14.99], [4.96, 0.0, 15.33], [7.44, 2.48, 17.56], [9.92, 2.48, 17.56], [7.44, 4.96, 17.56], [9.92, 4.96, 19.8], [7.44, 2.48, 20.14], [9.92, 4.96, 22.87], [7.44, 2.48, 23.21], [4.95, 9.9, 25.33], [7.42, 0.02, 25.57], [4.94, 2.46, 25.6], [7.49, 2.64, 27.51], [4.96, 9.39, 28.51], [9.91, 9.91, 7.11], [7.44, 7.44, 7.54], [0.0, 9.91, 9.65], [7.44, 9.91, 9.68], [0.01, 7.44, 9.68], [7.44, 7.44, 11.92], [4.96, 4.96, 12.26], [7.44, 7.44, 14.99], [4.96, 4.96, 15.33], [7.44, 7.44, 17.56], [9.92, 7.44, 17.56], [7.44, 9.92, 17.56], [9.92, 9.92, 19.8], [7.44, 7.44, 20.14], [9.92, 9.92, 22.87], [7.44, 7.44, 23.21], [4.98, 4.95, 25.31], [7.43, 4.97, 25.36], [4.96, 7.43, 25.51], [7.55, 7.36, 27.49], [5.16, 5.02, 28.45], [4.47, 7.77, 40.92], [5.58, 6.65, 38.83], [6.04, 8.18, 36.69], [4.51, 7.72, 34.51], [5.64, 6.63, 32.35], [6.08, 8.17, 30.2], [5.13, 5.12, 40.92], [6.24, 4.0, 38.83], [6.7, 5.54, 36.69], [5.17, 5.08, 34.51], [6.28, 3.97, 32.4], [6.75, 5.49, 30.17], [5.79, 2.48, 40.92], [6.9, 1.36, 38.83], [7.36, 2.89, 36.69], [5.83, 2.43, 34.52], [6.95, 1.27, 32.37], [7.41, 2.84, 30.35], [1.82, 8.43, 40.92], [2.94, 7.31, 38.83], [3.39, 8.84, 36.69], [1.86, 8.39, 34.53], [3.02, 7.28, 32.35], [3.45, 8.83, 30.2], [2.48, 5.78, 40.92], [3.6, 4.66, 38.83], [4.06, 6.2, 36.69], [2.53, 5.74, 34.52], [3.64, 4.63, 32.37], [4.06, 6.15, 30.2], [3.14, 3.14, 40.92], [4.26, 2.02, 38.83], [4.72, 3.55, 36.69], [3.2, 3.11, 34.52], [4.35, 2.01, 32.36], [4.73, 3.49, 30.16], [3.8, 0.49, 40.92], [4.92, 9.29, 38.83], [5.38, 0.91, 36.69], [3.85, 0.45, 34.54], [4.97, 9.27, 32.41], [5.45, 0.94, 30.18], [9.09, 9.09, 40.92], [0.29, 7.97, 38.83], [0.75, 9.5, 36.69], [9.14, 9.03, 34.52], [0.36, 7.95, 32.41], [0.84, 9.4, 30.2], [9.75, 6.44, 40.92], [0.95, 5.33, 38.83], [1.41, 6.86, 36.69], [9.8, 6.39, 34.54], [0.97, 5.27, 32.41], [1.43, 6.79, 30.32], [0.5, 3.8, 40.92], [1.61, 2.68, 38.83], [2.07, 4.21, 36.69], [0.55, 3.75, 34.52], [1.65, 2.63, 32.37], [2.1, 4.19, 30.28], [1.16, 1.15, 40.92], [2.27, 0.04, 38.83], [2.73, 1.57, 36.69], [1.21, 1.12, 34.52], [2.31, 9.87, 32.37], [2.8, 1.53, 30.34], [7.11, 7.1, 40.92], [8.22, 5.99, 38.83], [8.68, 7.52, 36.69], [7.15, 7.06, 34.52], [8.24, 5.91, 32.34], [8.75, 7.45, 30.32], [7.77, 4.46, 40.92], [8.89, 3.34, 38.83], [9.34, 4.87, 36.69], [7.82, 4.42, 34.52], [8.98, 3.31, 32.35], [9.4, 4.84, 30.15], [8.43, 1.82, 40.92], [9.55, 0.7, 38.83], [0.09, 2.23, 36.69], [8.48, 1.78, 34.52], [9.59, 0.66, 32.39], [0.13, 2.16, 30.17], [6.45, 9.75, 40.92], [7.56, 8.63, 38.83], [8.02, 0.25, 36.69], [6.51, 9.71, 34.52], [7.6, 8.59, 32.35], [8.09, 0.19, 30.17]], "largest_force_eV_per_A": 0.031}, "notes_on_the_results": {"warnings": ["The Fermi level has reached r²SCAN's own conduction band, whose carriers hold it back, so the barriers are less sure. The edges are read just behind the relaxed atoms.", "A negative barrier's size isn't reliable, since the edges were corrected after the charge had settled, and the k-mesh misses the band's extremum. It means that there is little or no barrier, and that the other is about the gap."]}, "run_times": ["structure search with the learned potential PET-MAD and D3 (174 atoms): 230 s on 16 vCPUs (Intel Xeon).", "r²SCAN+rVV10 potentials and edges of a bulk crystal in our DFT code (7 atoms): 7 s on 16 vCPUs (AMD EPYC).", "HSE06 band edges of a bulk crystal in our DFT code (7 atoms): 10 s on 16 vCPUs (AMD EPYC).", "r²SCAN+rVV10 relaxation of a slab in our DFT code, 3 runs (84 to 174 atoms): 118 to 743 s each on 16 vCPUs (Intel Xeon).", "r²SCAN+rVV10 single point of a slab in our DFT code (174 atoms): 264 s on 60 vCPUs (AMD EPYC).", "r²SCAN+rVV10 single point of a slab in our DFT code, 2 runs (84 to 90 atoms): 129 to 162 s each on 16 vCPUs (Intel Xeon)."]}